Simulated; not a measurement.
{"material": "Pm-3m Ti₃AlN(100) on P4/n SrBr₂(001)", "family": "metals on semiconductors and insulators", "design": {"substrate": "SrBr2", "film": "Ti3AlN", "fit": 1}, "method": "One abrupt interface between two stoichiometric slabs in vacuum, at 0 K, with the film strained to the substrate. Indices are on the axes of each space group's standard setting. Each crystal was relaxed beforehand in r²SCAN+rVV10 in VASP. The learned potential PET-MAD ranked its faces and endings, and with D3 chose the arrangement, and but for magnetic metals and some other magnets set the film's thinning and inner displacements and each slab's far face, which DFT holds as they are. r²SCAN+rVV10 in our DFT code (PAW, 480 eV, dipole correction) relaxed up to 6 Å on each side of the interface, and the same atoms of each slab alone, for up to three pairs of endings. The values are those of the pair with the highest work of separation less the cost of its two cuts, which is the potential's less what the bare slabs gain in DFT. Band edges are those of the unstrained bulk crystals in HSE06, plus any spin–orbit shift from r²SCAN in VASP, lined up by the atoms' potentials in each slab's middle, and followed to the interface along any field there.", "check_against_measurements": {"summary": "The barriers were compared with published measurements on 249 pairs, whatever face was measured and with a pair's two barriers related by its measured gap, and were 0.45 eV off for electrons and 0.53 for holes (root mean square), with the largest misses on wide gaps. Their differences between two substrates under one metal beat predicting none, though for electrons only narrowly without the gaps of over 5 eV, but those between two metals on one substrate didn't: they were 0.44 eV off against 0.38, though 70% of those measured at 0.2 eV or more had the right sign. The works were compared with those of 62 pairs, mostly from liquid drops on ceramics or glass and then raised by 28% (the median by which the solid metals' calculated surface energies exceed their liquids' measured surface tensions), and were 0.76 J/m² too high on average, most of all on nitrides, SiC and diamond, and their differences were worse than predicting none (1.04 against 0.54 J/m²). The dipole is unchecked. Where two metals' barriers were calculated to differ by 0.65 eV or more, the measured difference was typically a third of that, so a ranking of metals is the calculation's, and may not hold in real contacts. The 25 electron barriers that were calculated at 0.6 eV or less, with 1.5 eV or more for holes, were 0.5 eV too low on average. About a fifth of the library was added after this comparison: most of its magnets, ordered alloys and semimetals, every crystal of over 24 atoms, and those with Pr, Nd or a noble gas. Eleven electron barriers with those metals, seven of them Cr's, were then 0.77 eV off, or 0.43 without Cr on BN, which was 2.2 eV too low. Three more were stopped unfinished.", "properties": {"electron barrier": {"bar": "missed, with an error in a change of substrate of 0.63 eV, against a bar of 0.40 and 1.31 for predicting no change", "least_change_taken_as_resolved": "0.65 eV"}, "hole barrier": {"bar": "missed, with an error in a change of substrate of 0.80 eV, against a bar of 0.40 and 1.71 for predicting no change", "least_change_taken_as_resolved": "0.8 eV"}}, "failed": {"a barrier's change between two metals on one substrate": "an error of 0.44 eV, against a bar of 0.40 and 0.38 for predicting no change", "work of separation": "an error in a change of 1.04 J/m², against a bar of 0.45 and 0.54 for predicting no change"}}, "known_limit": "Against measurements of liquid metals on crystals with a gap, this method's works of separation did worse than predicting no change. They are those of ideal, clean faces, and can be many times the measured ones, above all on diamond, SiC and nitrides.", "warnings": ["Only those faces of SrBr₂ that have small cells were tried, so it may have one of lower energy.", "Nothing tests how far the two crystals would react in time, or whether this interface could be grown. Other faces, endings or oxygen contents can give very different values."], "caution": "Some of these results are doubtful; see the notes after them.", "substrate": {"formula": "SrBr2", "space_group": "P4/n", "lattice_lengths_A": [11.598, 11.598, 7.085], "face": "(001)", "cells_in_the_ending": 1, "outer_planes_before_relaxing": "Br, Br₄ at 0.9 Å, Sr₄ at 1.8 Å, SrBr₄ at 2.7 Å (the cut goes through a plane of Br₂, and leaves it partly filled, with Br)", "on_the_relaxed_bare_face": "each element's outermost atom lies at a depth of 0.0 Å for Br and 1.8 Å for Sr", "hse06_gap_eV": 5.51, "r2scan_rvv10_gap_without_spin_orbit_coupling_eV": 5.03, "spin_orbit_coupling_included": true, "bare_ionisation_energy_eV": 7.26, "bare_electron_affinity_eV": 1.75}, "film": {"formula": "Ti3AlN", "space_group": "Pm-3m", "lattice_lengths_A": [4.11, 4.11, 4.11], "face": "(100)", "cells_in_the_ending": 1, "outer_planes_before_relaxing": "TiAl, Ti₂N at 2.1 Å", "on_the_relaxed_bare_face": "each element's outermost atom lies at a depth of 0.0 Å for Ti, 0.0 Å for Al and 2.0 Å for N", "note": "The lattice lengths are the unstrained crystal's, and the bare levels the strained film's.", "bare_work_function_eV": 4.15}, "fit": "8 cells of Ti₃AlN(100) on 1 of SrBr₂(001), with [01-1] along [100], in 134.5 Å² and 210 atoms; the film is strained by −0.2% and −0.2% in the plane and +0.4% along its normal", "values": {"electron_barrier_eV": 1.72, "hole_barrier_eV": 3.79, "work_of_separation_J_per_m2": 0.66, "shortest_distance_across_A": 2.58, "interface_dipole_eV": 0.68}, "standard_errors": {}, "definitions": {"electron_barrier_eV": "The substrate's conduction edge less the Fermi level.", "hole_barrier_eV": "The Fermi level less the substrate's valence edge.", "work_of_separation_J_per_m2": "The energy to part the interface into two relaxed slabs, with the film still strained.", "shortest_distance_across_A": "The shortest distance between an atom of the substrate and one of the film.", "interface_dipole_eV": "How far joining raises the film's levels against the substrate's, from where a common vacuum level puts them."}, "search": ["the learned potential PET-MAD, with D3's dispersion, relaxed 32 placings of 2 pairs of endings, and has a work of separation of 0.68 J/m² for this one", "SrBr₂ ends, before relaxing and in one cell of its face, in Br, Br₄ at 0.9 Å, Sr₄ at 1.8 Å, SrBr₄ at 2.7 Å (the cut goes through a plane of Br₂, and leaves it partly filled, with Br)", "Ti₃AlN ends, before relaxing and in one cell of its face, in TiAl, Ti₂N at 2.1 Å"], "other_endings": ["in the same DFT with Ti₃AlN ending in Ti₂N, TiAl at 2.1 Å, which ranks 0.14 J/m² behind: electron barrier 1.72 eV, hole barrier 3.78 eV, dipole +0.29 eV and work of separation 0.55 J/m², with a bare work function of 3.76 eV for Ti₃AlN and Ti–Br nearest across (its joined cell's furthest atom, of Br, moved 3.89 Å; less sure, for a rearranged joined cell and the start of a reaction or of mixing)"], "bonding": "shortest distance across 2.58 Å (Al–Br, the film's atom first); contacts within 1.17 times their covalent radii and 0.7 Å of both atoms' shortest: Al–Br 0.7 per nm² at 2.58 Å, Ti–Br 3.7 per nm² at 2.63–2.74 Å, Al–Sr 1.5 per nm² at 3.60–3.69 Å, Ti–Sr 2.2 per nm² at 3.85–4.03 Å", "structure": {"cell_A": [[11.598, 0.0, 0.0], [0.0, 11.598, 0.0], [0.0, 0.0, 48.0]], "symbols": "Br Br Br Br Br Sr Sr Sr Sr Sr Br Br Br Br Br Br Br Br Br Br Sr Sr Sr Sr Sr Br Br Br Br Br Br Br Br Br Br Sr Sr Sr Sr Sr Br Br Br Br Br Br Br Br Br Br Sr Sr Sr Sr Sr Br Br Br Br Br Br Br Br Br Br Sr Sr Sr Sr Sr Br Br Br Br Br Br Br Br Br Br Sr Sr Sr Sr Sr Br Br Br Br Br Ti Ti N Ti Al Ti Ti N Ti Al Ti Ti N Ti Al Ti Ti N Ti Al Ti Ti N Ti Al Ti Ti N Ti Al Ti Ti N Ti Al Ti Ti N Ti Al Ti Ti N Ti Al Ti Ti N Ti Al Ti Ti N Ti Al Ti Ti N Ti Al Ti Ti N Ti Al Ti Ti N Ti Al Ti Ti N Ti Al Ti Ti N Ti Al Ti Ti N Ti Al Ti Ti N Ti Al Ti Ti N Ti Al Ti Ti N Ti Al Ti Ti N Ti Al Ti Ti N Ti Al Ti Ti N Ti Al Ti Ti N Ti Al", "substrate_atoms": 90, "positions_from_the_learned_potential_A": [[5.8, 5.8, 7.32], [9.19, 6.78, 8.54], [10.69, 3.17, 8.57], [2.41, 4.82, 8.54], [0.92, 8.43, 8.58], [9.74, 9.61, 9.51], [7.63, 4.19, 9.16], [1.85, 1.99, 9.5], [3.97, 7.41, 9.16], [11.6, 5.8, 10.1], [8.17, 1.0, 10.18], [4.79, 2.44, 10.24], [3.43, 10.6, 10.18], [6.81, 9.16, 10.24], [5.8, 5.8, 11.01], [0.0, 11.6, 10.87], [9.15, 4.77, 11.84], [0.99, 3.41, 12.0], [2.44, 6.83, 11.84], [10.6, 8.19, 12.0], [5.8, 0.0, 11.97], [7.64, 7.52, 12.79], [9.84, 1.86, 12.73], [3.95, 4.09, 12.79], [1.76, 9.74, 12.74], [8.25, 10.51, 13.63], [6.89, 2.45, 13.63], [3.35, 1.09, 13.63], [4.71, 9.15, 13.63], [5.8, 5.8, 14.53], [0.0, 0.0, 14.53], [9.15, 6.89, 15.43], [10.51, 3.35, 15.43], [2.45, 4.71, 15.43], [1.09, 8.25, 15.43], [9.72, 9.88, 16.31], [7.52, 3.92, 16.31], [1.88, 1.72, 16.31], [4.08, 7.68, 16.31], [0.0, 5.8, 17.07], [8.21, 1.02, 17.32], [4.78, 2.41, 17.32], [3.39, 10.58, 17.32], [6.82, 9.18, 17.32], [5.8, 5.8, 18.07], [0.0, 0.0, 18.07], [9.18, 4.78, 18.83], [1.02, 3.39, 18.83], [2.41, 6.82, 18.83], [10.58, 8.21, 18.83], [5.8, 0.0, 19.08], [7.68, 7.52, 19.83], [9.88, 1.88, 19.83], [3.92, 4.08, 19.83], [1.72, 9.72, 19.83], [8.25, 10.51, 20.71], [6.89, 2.45, 20.71], [3.35, 1.09, 20.71], [4.71, 9.15, 20.71], [5.8, 5.8, 21.62], [0.0, 0.0, 21.62], [9.15, 6.89, 22.52], [10.51, 3.35, 22.52], [2.45, 4.71, 22.52], [1.09, 8.25, 22.52], [9.77, 9.89, 23.33], [7.51, 3.99, 23.36], [1.82, 1.74, 23.32], [4.11, 7.62, 23.32], [11.58, 5.79, 24.06], [8.21, 1.15, 24.39], [4.66, 2.48, 24.38], [3.47, 10.52, 24.23], [6.94, 9.23, 24.4], [5.8, 5.83, 25.34], [0.05, 0.01, 25.17], [9.17, 4.8, 25.96], [0.97, 3.38, 25.96], [2.42, 6.71, 25.89], [10.59, 8.17, 25.8], [5.75, 0.09, 25.94], [7.8, 7.58, 26.9], [9.9, 1.97, 26.87], [3.78, 4.06, 26.95], [2.03, 9.53, 26.73], [8.19, 11.17, 27.71], [6.37, 2.75, 27.65], [3.1, 0.64, 27.62], [5.18, 9.01, 27.59], [11.34, 10.45, 28.29], [10.17, 7.43, 40.34], [7.27, 7.43, 40.34], [8.72, 5.98, 40.68], [8.72, 5.98, 38.47], [8.72, 8.88, 38.48], [10.17, 7.43, 36.42], [7.27, 7.43, 36.42], [8.72, 5.98, 36.42], [8.7, 5.96, 34.38], [8.71, 8.87, 34.39], [10.15, 7.42, 32.37], [7.25, 7.39, 32.34], [8.72, 5.96, 32.35], [8.73, 5.98, 30.33], [8.69, 8.78, 30.37], [4.37, 7.43, 40.34], [1.47, 7.43, 40.34], [2.92, 5.98, 40.68], [2.92, 5.98, 38.47], [2.92, 8.88, 38.48], [4.37, 7.43, 36.42], [1.47, 7.43, 36.42], [2.92, 5.98, 36.42], [2.94, 5.99, 34.38], [2.92, 8.89, 34.39], [4.36, 7.43, 32.29], [1.46, 7.44, 32.38], [2.92, 5.99, 32.34], [2.9, 6.0, 30.32], [2.86, 8.89, 30.37], [7.27, 4.53, 40.34], [4.37, 4.53, 40.34], [5.82, 3.08, 40.68], [5.82, 3.08, 38.47], [5.82, 5.98, 38.48], [7.27, 4.53, 36.42], [4.37, 4.53, 36.42], [5.82, 3.08, 36.42], [5.84, 3.08, 34.35], [5.82, 5.98, 34.38], [7.28, 4.51, 32.27], [4.39, 4.56, 32.33], [5.82, 3.09, 32.29], [5.84, 3.08, 30.24], [5.82, 5.97, 30.29], [10.17, 1.63, 40.34], [7.27, 1.63, 40.34], [8.72, 0.18, 40.68], [8.72, 0.18, 38.47], [8.72, 3.08, 38.48], [10.17, 1.63, 36.42], [7.27, 1.63, 36.42], [8.72, 0.18, 36.42], [8.72, 0.18, 34.37], [8.72, 3.07, 34.38], [10.18, 1.62, 32.32], [7.28, 1.65, 32.28], [8.71, 0.18, 32.33], [8.64, 0.14, 30.3], [8.8, 3.07, 30.32], [1.47, 4.53, 40.34], [10.17, 4.53, 40.34], [0.02, 3.08, 40.68], [0.02, 3.08, 38.47], [0.02, 5.98, 38.48], [1.47, 4.53, 36.42], [10.17, 4.53, 36.42], [0.02, 3.08, 36.42], [0.04, 3.06, 34.38], [0.02, 5.98, 34.4], [1.48, 4.55, 32.35], [10.18, 4.52, 32.34], [0.03, 3.09, 32.35], [0.04, 3.17, 30.33], [0.03, 6.01, 30.39], [4.37, 1.63, 40.34], [1.47, 1.63, 40.34], [2.92, 0.18, 40.68], [2.92, 0.18, 38.47], [2.92, 3.08, 38.48], [4.37, 1.63, 36.42], [1.47, 1.63, 36.42], [2.92, 0.18, 36.42], [2.92, 0.2, 34.36], [2.93, 3.09, 34.38], [4.37, 1.66, 32.3], [1.5, 1.67, 32.26], [2.92, 0.19, 32.31], [3.0, 0.22, 30.28], [2.95, 3.17, 30.33], [7.27, 10.33, 40.34], [4.37, 10.33, 40.34], [5.82, 8.88, 40.68], [5.82, 8.88, 38.47], [5.82, 0.18, 38.48], [7.27, 10.33, 36.42], [4.37, 10.33, 36.42], [5.82, 8.88, 36.42], [5.81, 8.88, 34.36], [5.82, 0.18, 34.37], [7.26, 10.3, 32.3], [4.36, 10.33, 32.31], [5.81, 8.86, 32.29], [5.78, 8.86, 30.24], [5.81, 0.18, 30.43], [1.47, 10.33, 40.34], [10.17, 10.33, 40.34], [0.02, 8.88, 40.68], [0.02, 8.88, 38.47], [0.02, 0.18, 38.48], [1.47, 10.33, 36.42], [10.17, 10.33, 36.42], [0.02, 8.88, 36.42], [0.01, 8.9, 34.39], [0.02, 0.19, 34.37], [1.45, 10.35, 32.32], [10.14, 10.31, 32.3], [0.01, 8.87, 32.35], [0.05, 8.89, 30.33], [0.02, 0.24, 30.47]], "relaxed_positions_A": [[5.8, 5.8, 7.32], [9.19, 6.78, 8.54], [10.69, 3.17, 8.57], [2.41, 4.82, 8.54], [0.92, 8.43, 8.58], [9.74, 9.61, 9.51], [7.63, 4.19, 9.16], [1.85, 1.99, 9.5], [3.97, 7.41, 9.16], [11.6, 5.8, 10.1], [8.17, 1.0, 10.18], [4.79, 2.44, 10.24], [3.43, 10.6, 10.18], [6.81, 9.16, 10.24], [5.8, 5.8, 11.01], [0.0, 11.6, 10.87], [9.15, 4.77, 11.84], [0.99, 3.41, 12.0], [2.44, 6.83, 11.84], [10.6, 8.19, 12.0], [5.8, 0.0, 11.97], [7.64, 7.52, 12.79], [9.84, 1.86, 12.73], [3.95, 4.09, 12.79], [1.76, 9.74, 12.74], [8.25, 10.51, 13.63], [6.89, 2.45, 13.63], [3.35, 1.09, 13.63], [4.71, 9.15, 13.63], [5.8, 5.8, 14.53], [0.0, 0.0, 14.53], [9.15, 6.89, 15.43], [10.51, 3.35, 15.43], [2.45, 4.71, 15.43], [1.09, 8.25, 15.43], [9.72, 9.88, 16.31], [7.52, 3.92, 16.31], [1.88, 1.72, 16.31], [4.08, 7.68, 16.31], [0.0, 5.8, 17.07], [8.21, 1.02, 17.32], [4.78, 2.41, 17.32], [3.39, 10.58, 17.32], [6.82, 9.18, 17.32], [5.8, 5.8, 18.07], [0.0, 0.0, 18.07], [9.18, 4.78, 18.83], [1.02, 3.39, 18.83], [2.41, 6.82, 18.83], [10.58, 8.21, 18.83], [5.8, 0.0, 19.08], [7.68, 7.52, 19.83], [9.88, 1.88, 19.83], [3.92, 4.08, 19.83], [1.72, 9.72, 19.83], [8.25, 10.51, 20.71], [6.89, 2.45, 20.71], [3.35, 1.09, 20.71], [4.71, 9.15, 20.71], [5.8, 5.8, 21.62], [0.0, 0.0, 21.62], [9.15, 6.89, 22.52], [10.51, 3.35, 22.52], [2.45, 4.71, 22.52], [1.09, 8.25, 22.52], [9.77, 9.9, 23.39], [7.49, 3.99, 23.43], [1.83, 1.73, 23.37], [4.14, 7.64, 23.38], [11.58, 5.79, 24.1], [8.21, 1.14, 24.37], [4.67, 2.49, 24.37], [3.45, 10.52, 24.27], [6.93, 9.22, 24.39], [5.82, 5.84, 25.37], [0.05, 0.02, 25.17], [9.18, 4.8, 25.92], [0.98, 3.38, 25.92], [2.44, 6.71, 25.84], [10.61, 8.19, 25.81], [5.76, 0.1, 25.98], [7.84, 7.59, 26.99], [9.89, 1.99, 26.92], [3.76, 4.09, 27.0], [2.08, 9.5, 26.85], [8.2, 11.16, 27.69], [6.37, 2.73, 27.65], [3.13, 0.66, 27.64], [5.2, 9.04, 27.61], [11.38, 10.5, 28.29], [10.16, 7.43, 40.39], [7.26, 7.42, 40.38], [8.71, 5.97, 40.72], [8.71, 5.98, 38.52], [8.71, 8.88, 38.52], [10.16, 7.43, 36.46], [7.26, 7.43, 36.46], [8.7, 5.98, 36.46], [8.68, 5.96, 34.41], [8.69, 8.87, 34.41], [10.15, 7.42, 32.47], [7.23, 7.41, 32.45], [8.7, 5.96, 32.35], [8.72, 6.0, 30.38], [8.68, 8.77, 30.4], [4.36, 7.43, 40.39], [1.46, 7.42, 40.38], [2.91, 5.97, 40.72], [2.91, 5.98, 38.52], [2.91, 8.88, 38.52], [4.36, 7.43, 36.46], [1.46, 7.43, 36.46], [2.91, 5.98, 36.46], [2.93, 5.99, 34.41], [2.9, 8.88, 34.41], [4.37, 7.41, 32.4], [1.45, 7.44, 32.48], [2.91, 5.99, 32.35], [2.88, 5.95, 30.38], [2.84, 8.85, 30.4], [7.26, 4.53, 40.39], [4.36, 4.52, 40.38], [5.81, 3.07, 40.72], [5.81, 3.08, 38.52], [5.81, 5.98, 38.52], [7.26, 4.53, 36.46], [4.36, 4.53, 36.46], [5.81, 3.08, 36.46], [5.82, 3.05, 34.38], [5.81, 5.97, 34.41], [7.23, 4.53, 32.4], [4.38, 4.54, 32.45], [5.82, 3.07, 32.3], [5.81, 3.1, 30.27], [5.81, 5.97, 30.33], [10.16, 1.63, 40.39], [7.26, 1.63, 40.38], [8.71, 0.17, 40.72], [8.71, 0.18, 38.52], [8.71, 3.08, 38.52], [10.16, 1.63, 36.46], [7.26, 1.63, 36.46], [8.7, 0.18, 36.46], [8.69, 0.18, 34.39], [8.7, 3.07, 34.41], [10.16, 1.61, 32.44], [7.3, 1.65, 32.34], [8.69, 0.16, 32.33], [8.63, 0.14, 30.32], [8.79, 3.08, 30.36], [1.46, 4.53, 40.39], [10.16, 4.52, 40.38], [0.01, 3.07, 40.72], [0.01, 3.08, 38.52], [0.01, 5.98, 38.52], [1.46, 4.53, 36.46], [10.16, 4.53, 36.46], [0.01, 3.08, 36.46], [0.02, 3.06, 34.41], [0.01, 5.98, 34.43], [1.46, 4.55, 32.47], [10.17, 4.52, 32.46], [0.02, 3.08, 32.36], [-0.01, 3.16, 30.38], [0.01, 6.01, 30.37], [4.36, 1.63, 40.39], [1.46, 1.63, 40.38], [2.91, 0.17, 40.72], [2.91, 0.18, 38.52], [2.91, 3.08, 38.52], [4.36, 1.63, 36.46], [1.46, 1.63, 36.46], [2.91, 0.18, 36.46], [2.92, 0.18, 34.39], [2.92, 3.08, 34.41], [4.35, 1.65, 32.35], [1.48, 1.64, 32.38], [2.91, 0.18, 32.32], [2.98, 0.17, 30.31], [2.92, 3.18, 30.37], [7.26, 10.32, 40.39], [4.36, 10.32, 40.38], [5.81, 8.87, 40.72], [5.81, 8.88, 38.52], [5.81, 0.18, 38.52], [7.26, 10.32, 36.46], [4.36, 10.33, 36.46], [5.81, 8.88, 36.46], [5.79, 8.89, 34.39], [5.8, 0.18, 34.38], [7.26, 10.29, 32.36], [4.32, 10.3, 32.36], [5.79, 8.88, 32.31], [5.79, 8.83, 30.28], [5.8, 0.16, 30.49], [1.46, 10.32, 40.39], [10.16, 10.32, 40.38], [0.01, 8.87, 40.72], [0.01, 8.88, 38.52], [0.01, 0.18, 38.52], [1.46, 10.32, 36.46], [10.16, 10.33, 36.46], [0.01, 8.88, 36.46], [0.0, 8.92, 34.41], [0.01, 0.18, 34.4], [1.43, 10.35, 32.39], [10.14, 10.32, 32.37], [-0.01, 8.87, 32.34], [0.02, 8.88, 30.35], [0.0, 0.22, 30.5]], "largest_force_eV_per_A": 0.036}, "notes_on_the_results": {"warnings": ["SrBr₂'s bare levels, and so the dipole, are those of its partly filled plane, and may be far from a real surface's. So may the line-up, where the crystals hardly bond."]}, "run_times": ["structure search with the learned potential PET-MAD and D3 (210 atoms): 868 s on 16 vCPUs (AMD EPYC).", "r²SCAN+rVV10 potentials and edges of a bulk crystal in our DFT code (30 atoms): 19 s on 16 vCPUs (Intel Xeon).", "HSE06 band edges of a bulk crystal in our DFT code (30 atoms): 23 s on 60 vCPUs (AMD EPYC).", "r²SCAN+rVV10 relaxation of a slab in our DFT code, 5 runs (90 to 210 atoms): 41 to 1,894 s each on 16 vCPUs (AMD EPYC, Intel Xeon).", "r²SCAN+rVV10 single point of a slab in our DFT code, 2 runs (210 atoms): 500 to 545 s each on 60 vCPUs (AMD EPYC, Intel Xeon).", "r²SCAN+rVV10 single point of a slab in our DFT code, 3 runs (90 to 120 atoms): 78 to 161 s each on 16 vCPUs (Intel Xeon)."]}